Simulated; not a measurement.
{"property": "how strain changes a point defect's energies", "host": "diamond", "formula": "C", "defect": "As on a site of C paired with an interstitial H", "symbol": "As_C–H_i", "method": "Plane-wave PAW DFT, in a supercell of 256 sites with one k-point away from Γ, Gaussian smearing of 0.01 eV and no symmetry, at 0 K and without vibrations, dispersion or spin–orbit coupling. Each charge starts from its own lowest site, structure and spin, which a search of many sites, rebonded shapes and random moves had found in r²SCAN and HSE06, without strain and with an older build. HSE06 relaxed the atoms to 0.005 eV/Å without strain, and to 0.01 at each strain of the series. DD-r²SCAN and r²SCAN each moved the atoms again, without strain. Each method has its own lattice and elastic constants, and its cutoff's middle is 510 eV in HSE06, 570 eV in DD-r²SCAN and 570 eV in r²SCAN. DD-r²SCAN is a dielectric-dependent global hybrid on r²SCAN, whose 17.3% of exact exchange is the inverse of r²SCAN's optical permittivity. G₀W₀ gives only the slope of the host's gap, on r²SCAN's orbitals and lattice and among 6×6×6 k-points. Each relaxed cell was searched for lower electronic states, with an open shell's net spin held. A strained one starts from the unstrained structure and magnetic order, so another form may come lower under strain. Dipoles come from the stress less the perfect supercell's, averaged over the defect's own symmetry. Charged formation energies have Kumagai and Oba's correction, with r²SCAN's static permittivity and its slope in the strain. Their dipoles take the band edge's own slope, in place of the program's estimated offset.", "known_error": "Against measurements, and as a share of their mean size, HSE06 missed the volumes of 12 dopants in Si, Ge, GaAs and diamond by 20% on average, the pressure shifts of 16 levels in Si, Ge, GaAs and InP by 19%, and the traceless dipoles of 6 defects in Si and diamond by 26%, with every clear sign right. Most of those levels' shifts are largely the band's own. No other host was checked, and so no oxide or nitride.", "definitions": "Strain and stress are positive in tension. The conventional cell's a lies along x and its b in the plane of x and y, and tensors are listed as xx, yy, zz, yz, xz and xy. The elastic dipole is minus the formation energy's slope in the strain, with the atoms' chemical potentials fixed. The relaxation volume is that energy's slope in the pressure, where 1 Å³ is 6.24 meV/GPa. It's the crystal's change of volume at a fixed number of sites. An atom's listed neighbours are only its nearest, and may leave out bonds that are over about a tenth longer. A charged defect's values depend on where its electrons go, and have the Fermi level tied to the valence band's top unless they name the conduction band. Where a strain splits either edge, dipoles and slopes take its mean, while the series takes the highest valence state and the lowest conduction one. Under biaxial strain the crystal is a film on the named plane with a free face, and under uniaxial stress a bar along the named direction with free sides, both by linear elasticity. Slopes are for the printed orientation under each equivalent plane or direction. The series takes at each sign the one that lowers the energy most, as if the defect could turn. Each charge is oriented and turned by itself, so the difference of two charges' printed slopes needn't be a level's.", "notes": ["At the charge +1: In the search this pair lay above its separated parts at every Fermi level, so it isn't bound, and would last only while they can't move.", "By the search it can also take the charge +2, at which it wasn't strained."], "host_crystal": {"space_group": "Fd-3m", "a_b_c_Å": {"HSE06": [3.546, 3.546, 3.546], "DD-r²SCAN": [3.546, 3.546, 3.546], "r²SCAN": [3.56, 3.56, 3.56]}, "volume_per_atom_Å3": {"HSE06": 5.57, "DD-r²SCAN": 5.57, "r²SCAN": 5.64}, "bulk_modulus_GPa": {"HSE06": 470, "DD-r²SCAN": 471, "r²SCAN": 451}, "elastic_constants_in_HSE06_GPa": {"C11": 1138, "C12": 137, "C44": 609}, "band_gap_eV": {"HSE06": 5.33, "DD-r²SCAN": 5.62, "r²SCAN": 4.36}, "gap_under_pressure_meV_per_GPa": {"HSE06": 5.3, "DD-r²SCAN": 5.5, "r²SCAN": 5.2, "G₀W₀": 6.2}, "dipole_to_add_per_unit_charge_for_the_conduction_band_in_HSE06_eV": [2.5, 2.5, 2.5, 0.0, 0.0, 0.0]}, "states": [{"charge": 1, "net_spin_μB": 1, "structure_in_HSE06": {"point_group_within_0.04_Å": "m", "in_words": "One H lies between the sites, with 2 C at 1.09 to 1.18 Å. One As has 4 C at 1.73 to 1.76 Å, and lies on a site of C, which in the perfect crystal has 4 neighbours at a mean 1.53 Å. One C has 1 H at 1.18 Å and 3 C at 1.48 to 1.50 Å, and lies 0.40 Å from a site of C, which in the perfect crystal has 4 neighbours at a mean 1.53 Å. The host's other largest moves are C by 0.40 Å. The largest moments, in μB, are 0.37 on C and 0.22 on C.", "nearest_atoms_Å": ["C -0.85 -0.38 -0.85", "H -0.30 0.51 -0.30", "As 1.16 -0.12 1.16", "C 0.32 1.15 0.32", "C -1.57 -1.08 0.24", "C 0.24 -1.08 -1.57", "C -1.57 0.71 -1.57", "C 2.14 -1.15 0.12", "C 0.12 -1.15 2.14", "C 2.18 0.88 2.18"]}, "Bader_charges_and_volumes_in_HSE06": "H +0.13 e and 1.6 Å³; As +1.78 e and 7.8 Å³; C -0.15 e and 5.8 Å³", "elastic_dipole_eV": {"HSE06": [43.3, 52.0, 43.3, 11.3, 6.1, 11.3], "DD-r²SCAN": [43.5, 52.5, 43.5, 11.5, 6.3, 11.5], "r²SCAN": [42.7, 51.2, 42.7, 11.2, 6.3, 11.2]}, "relaxation_volume_Å3": {"HSE06": 15.7, "DD-r²SCAN": 15.8, "r²SCAN": 16.2}, "relaxation_volume_with_the_Fermi_level_at_the_conduction_band_Å3": {"HSE06": 16.6, "DD-r²SCAN": 16.7, "r²SCAN": 17.0}, "slopes_of_the_formation_energy": {"meV_per_%_of_biaxial_strain": {"(0 0 1), (1 0 0)": {"HSE06": -848, "DD-r²SCAN": -863, "r²SCAN": -847}, "(0 1 0)": {"HSE06": -741, "DD-r²SCAN": -754, "r²SCAN": -743}}, "meV_per_%_of_strain_under_uniaxial_stress": {"[1 1 0], [0 1 1]": {"HSE06": -534, "DD-r²SCAN": -543, "r²SCAN": -531}, "[1 -1 0], [1 0 -1], [0 1 -1]": {"HSE06": -306, "DD-r²SCAN": -311, "r²SCAN": -304}, "[1 0 1]": {"HSE06": -428, "DD-r²SCAN": -437, "r²SCAN": -431}}}}, {"charge": 0, "net_spin_μB": 0, "structure_in_HSE06": {"point_group_within_0.04_Å": "3m", "in_words": "One H lies between the sites, with 1 As at 1.43 Å and 3 C at 1.62 Å. One As has 1 H at 1.43 Å and 4 C at 1.78 to 1.83 Å, and lies on a site of C, which in the perfect crystal has 4 neighbours at a mean 1.53 Å.", "nearest_atoms_Å": ["As -0.41 0.41 -0.41", "H 0.41 -0.41 0.41", "C 1.34 -1.34 -0.52", "C -0.52 -1.34 1.34", "C 1.34 0.52 1.34", "C 0.55 -0.55 -1.57", "C -1.57 -0.55 0.55", "C 0.55 1.57 0.55", "C -1.47 1.47 -1.47"]}, "Bader_charges_and_volumes_in_HSE06": "H -0.42 e and 2.2 Å³; As +1.88 e and 7.2 Å³", "elastic_dipole_eV": {"HSE06": [40.8, 40.8, 40.8, 5.0, -5.0, 5.0], "DD-r²SCAN": [41.2, 41.2, 41.2, 5.1, -5.1, 5.1], "r²SCAN": [40.4, 40.4, 40.4, 4.9, -4.9, 4.9]}, "relaxation_volume_Å3": {"HSE06": 13.9, "DD-r²SCAN": 14.0, "r²SCAN": 14.3}, "slopes_of_the_formation_energy": {"meV_per_%_of_biaxial_strain": {"(0 0 1), (0 1 0), (1 0 0)": {"HSE06": -718, "DD-r²SCAN": -733, "r²SCAN": -720}}, "meV_per_%_of_strain_under_uniaxial_stress": {"[1 1 0], [1 0 -1], [0 1 1]": {"HSE06": -406, "DD-r²SCAN": -414, "r²SCAN": -405}, "[1 -1 0], [1 0 1], [0 1 -1]": {"HSE06": -305, "DD-r²SCAN": -312, "r²SCAN": -305}}}}], "levels": [{"transition": "(+1/0)", "above_the_valence_band_eV": {"HSE06": 2.42, "DD-r²SCAN": 2.71, "r²SCAN": 2.07}, "growth_of_its_distance_from_the_valence_band_meV_per_GPa": {"HSE06": -11, "DD-r²SCAN": -11, "r²SCAN": -11}, "growth_of_its_distance_from_the_conduction_band_meV_per_GPa": {"HSE06": 17, "DD-r²SCAN": 17, "r²SCAN": 17}}], "agreement_of_the_methods": "Each of the defect's volumes and slopes has 3 methods. Of the 13 that aren't close to zero, they agree on every sign, and their range is a median 2% of the largest size. They agree on the order of the charges' volumes. With r²SCAN in a supercell of 512 sites with its own shape and k-point, the relaxation volume of the charge +1 is 16.1 Å³ against 16.2, which differs by 1% of the host's volume per atom. Its dipole's components change by up to 0.1 eV and its principal values by 0.1, of at most 66.0. With r²SCAN in a supercell of 512 sites with its own shape and k-point, the relaxation volume of the charge 0 is 14.3 Å³ against 14.3, which differs by 1% of the host's volume per atom. Its dipole's components change by up to 0.1 eV and its principal values by 0.1, of at most 45.3.", "series_in_HSE06": {"hydrostatic_pressure": {"volume_change_%": [-1.5, 0.0, 1.5], "pressure_GPa": [7.27, 0.0, -6.85], "band_gap_eV": [5.366, 5.328, 5.291], "charge_+1": {"change_in_formation_energy_meV": [701, 0, -684], "the_same_at_the_conduction_band_meV": [739, 0, -721], "mean_distance_from_H_to_its_2_nearest_C_Å": [1.128, 1.133, 1.138], "mean_distance_from_As_to_its_4_nearest_C_Å": [1.746, 1.754, 1.761]}, "charge_0": {"change_in_formation_energy_meV": [620, 0, -605], "mean_distance_from_H_to_its_1_nearest_As_Å": [1.424, 1.427, 1.43], "mean_distance_from_As_to_its_1_nearest_H_Å": [1.424, 1.427, 1.43]}, "(+1/0)_above_the_valence_band_eV": [2.337, 2.418, 2.497]}, "biaxial_strain_on_(0 0 1)_unless_another_is_named": {"strain_%": [-2.0, -1.0, 0.0, 1.0, 2.0], "stress_GPa": [-26.73, -12.88, 0.0, 11.97, 23.08], "volume_change_per_unit_strain": 1.76, "band_gap_eV": [5.069, 5.2, 5.328, 4.952, 4.591], "rise_of_the_valence_top_beyond_its_mean_slope_meV": [146, 69, 0, 130, 254], "what_spin–orbit_coupling_would_add_to_that_rise_meV": [0, 0, 0, -5, -5], "charge_+1": {"plane": ["(0 1 0)", "(0 1 0)", null, "(0 0 1)", "(0 0 1)"], "change_in_formation_energy_meV": [1638, 813, 0, -711, -1414], "the_same_at_the_conduction_band_meV": [1379, 685, 0, -1087, -2151], "mean_distance_from_H_to_its_2_nearest_C_Å": [1.133, 1.132, 1.133, 1.141, 1.149], "mean_distance_from_As_to_its_4_nearest_C_Å": [1.741, 1.747, 1.754, 1.763, 1.773]}, "charge_0": {"change_in_formation_energy_meV": [1463, 725, 0, -712, -1413], "mean_distance_from_H_to_its_1_nearest_As_Å": [1.42, 1.423, 1.427, 1.431, 1.435], "mean_distance_from_As_to_its_1_nearest_H_Å": [1.42, 1.423, 1.427, 1.431, 1.435]}, "(+1/0)_above_the_valence_band_eV": [2.243, 2.33, 2.418, 2.417, 2.419]}, "uniaxial_stress_along_[1 1 0]_unless_another_is_named": {"strain_%": [-1.0, 0.0, 1.0], "stress_GPa": [-12.67, 0.0, 11.93], "volume_change_per_unit_strain": 0.87, "band_gap_eV": [5.247, 5.328, 5.13], "rise_of_the_valence_top_beyond_its_mean_slope_meV": [52, 0, 63], "what_spin–orbit_coupling_would_add_to_that_rise_meV": [-4, 0, -4], "charge_+1": {"direction": ["[1 0 -1]", null, "[1 1 0]"], "change_in_formation_energy_meV": [359, 0, -470], "the_same_at_the_conduction_band_meV": [278, 0, -668], "mean_distance_from_H_to_its_2_nearest_C_Å": [1.132, 1.133, 1.14], "mean_distance_from_As_to_its_4_nearest_C_Å": [1.749, 1.754, 1.759]}, "charge_0": {"direction": ["[1 -1 0]", null, "[1 1 0]"], "change_in_formation_energy_meV": [306, 0, -409], "mean_distance_from_H_to_its_1_nearest_As_Å": [1.423, 1.427, 1.427], "mean_distance_from_As_to_its_1_nearest_H_Å": [1.423, 1.427, 1.427]}, "(+1/0)_above_the_valence_band_eV": [2.364, 2.418, 2.479]}}, "run_times": ["HSE06 relaxation and search for lower states of the perfect supercell, in the DFT code (256 atoms): 982 s on 8 vCPUs (AMD EPYC).", "HSE06 relaxation and search for lower states, in the DFT code, 2 runs (257 atoms): 29 to 44 s each on one H200.", "HSE06 relaxations and searches for lower states under strain of the perfect supercell, in the DFT code, 4 runs (256 atoms): 34 to 77 s each on one H200.", "HSE06 relaxations and searches for lower states under strain of the perfect supercell, in the DFT code, 2 runs (256 atoms): 44 to 67 s each on one H100.", "HSE06 relaxations and searches for lower states under strain, in the DFT code, 2 runs (257 atoms): 160 to 167 s each on one H200.", "DD-r²SCAN relaxation and search for lower states of the perfect supercell, in the DFT code (256 atoms): 31 s on one H200.", "DD-r²SCAN relaxation and search for lower states, in the DFT code, 2 runs (257 atoms): 37 to 38 s each on one H200.", "r²SCAN relaxation and search for lower states of the perfect supercell, in the DFT code (256 atoms): 198 s on 8 vCPUs (AMD EPYC).", "r²SCAN relaxation and search for lower states, in the DFT code, 2 runs (257 atoms): 166 to 230 s each on 8 vCPUs (AMD EPYC).", "r²SCAN relaxation and search for lower states of the perfect supercell, in the DFT code (512 atoms): 318 s on 16 vCPUs (AMD EPYC).", "r²SCAN relaxation and search for lower states, in the DFT code, 2 runs (513 atoms): 383 to 993 s each on 16 vCPUs (AMD EPYC)."]}